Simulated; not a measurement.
{"film": "amorphous In–Zn oxide (In:Zn = 1:3)", "defect": "an oxygen vacancy", "series": "Oxygen vacancies in amorphous In–Zn oxide (In:Zn = 1:3), from site to site", "method": "Plane-wave PAW DFT in our DFT code, at the one k-point (¼, ¼, ¼) and at the film's own fixed lattice. r²SCAN found the structures, with the middle of a smooth cutoff at 330 eV in the searches and then at 540 eV. HSE06, DD-PBE0 and HISS are single points at those structures, at 510 eV. DD-PBE0 has 1/ε∞ = 0.252 of exact exchange, by the film's calculated ε∞, and HISS is a double range-separated hybrid. An even number of electrons was relaxed without spin, and then tested for a lower magnetic state in r²SCAN, but in the hybrids only at saddles with a narrow gap. \"HSE06, relaxed\" is no single point, but has each structure converged again in HSE06. At each charge DFT relaxed starting structures about the site, and for a full shell that stayed there a learned potential proposed more. The lowest form at the site was taken, which needn't be the lowest in the cell. Where hops were searched, it then settled, step by step, into any lower minimum that it reaches with its electrons kept, either over less than 0.2 eV or, if that minimum is no hop away, by a way no higher than its lowest hop. Values are for the settled form unless they say otherwise. A vacancy lies at that O site of the perfect film which is left over when all O are matched to those by the least movement, so it can move while trapped electrons stay on some of the same metals. An ionised one often settles at another site, and its main level then includes that move. Annealing, which wasn't done, would let an ionised one find lower sites and the glass close up further about it, and so raise its levels. A hop moves an O or H by over 1.5 Å to another site, or changes what an H is bonded to. It keeps any trapped electrons at every minimum and saddle on its way, and in r²SCAN has a barrier back of at least 0.15 eV. Its barrier is r²SCAN's highest saddle over the start, with no zero-point energy or correction for images. Where it has several, those within 0.1 eV of that one were tested too, and some lower ones, as where its prefactor is large. Its rate adds the waiting time over any of them that lengthens the wait by a quarter or more in some method. An untested one may still be the slowest. A rate is along that one way, and counts no time in any minimum but the start. A hop's end may fall further. A single hop may be undone, so these aren't the activation energies of diffusion. Climbing-image nudged elastic bands (NEBs) ran towards the likeliest neighbouring minima. A saddle was sought at each hump, and any that converged was relaxed down both sides, until saddles, or NEBs with no hump, joined the two ends, or a few rounds had run. The lowest hops found are given, with each sort of end in turn. Rates are from harmonic transition-state theory with quantum modes and no thermal expansion, times Skodje and Truhlar's tunnelling factor for a parabolic barrier. A prefactor is one saddle's rate divided by exp(−barrier/kT), so it includes the zero-point energy, which the barrier leaves out. Every method's rate has r²SCAN's prefactor, in which any other mode within 15 cm⁻¹ of zero counts as 15. The modes are the whole cell's, at the lower cutoff. Structures and charges are r²SCAN's. In, Ga and Zn count as bonded to O within 2.65, 2.35 and 2.5 Å, and to H within 2.45, 2.2 and 2.25. A bond to O is broken or made if it passes that by 0.15 Å on both sides. Coordinates are in Å from the O, the vacant site, the H or the middle of two H.", "film's_making": "The film is modelled by 7 cubic, periodic and stoichiometric cells of 153 atoms, with no surface and no hydrogen of their own. A learned potential cooled each from a melt, at 30 K/ps from 1,900 to 700 K, at no pressure. Most compositions were cooled more slowly, but those like this one then tend to crystallise. 3 more of this film's cells were dropped for beginning to crystallise. r²SCAN relaxed the cells to zero pressure, though a cube keeps a shear stress of about 1 GPa, and aged them: it put a vacancy (neutral, and +2) or a proton at each O, or a hydride beside each metal atom, relaxed, undid that and relaxed again, and kept any form that was over 0.04 eV lower with no O–O or metal–metal bond. A wider search can still find lower ones. A sputtered or ALD film isn't made so, and its structure may differ.", "known_errors": "At 34 sites r²SCAN's search was repeated with twice the effort and another seed. Of their 50 lowest barriers, 37 stayed within 0.05 eV. The rest moved by a median of 24%, and three several-fold, mostly as the defect began in another form. At the full cutoff and with opposite finite differences, 12 hops' r²SCAN prefactors moved by 0.08 of a decade (root mean square; 20%), but the harmonic approximation itself wasn't tested. Converged again in cells eight times as large, in r²SCAN at the lower cutoff, 61 barriers moved by 0.10 eV (root mean square; 12% of their mean), and most where the defect rearranges the film widely. Nine more had saddles whose filled level lay over r²SCAN's conduction edge or within 0.3 eV of it, and at least four of those ionised. Even with their electrons kept at the defect, the nine fell by 25% on average (17% in HSE06 at those structures), and two by over 75%. At the same structures, 31 r²SCAN barriers differed in VASP by 0.05 eV (root mean square; 6%). Against the RPA at the same structures, 36 barriers of defects with H were on average 12% lower in r²SCAN, and 7 to 8% in HSE06 and DD-PBE0, while HISS's scattered by 12%. For 24 of bare vacancies, the root mean square difference was 5% in HSE06 and DD-PBE0, 10% in r²SCAN and 14% in HISS. ", "lab_check": "We found no measured barrier or rate that is known to be this defect's, so these values are unchecked. Models of films' anneals and transistors' drift that were built on like calculations have missed their tests against measurements.", "cell": {"atoms": "In18 Zn54 O81", "side_Å": 12.42, "film's_density_g/cm³": 6.03}, "site": "cell 7, site 129 (InZn3), an O that was chosen at random, apart from its cell's others, but its defect then led to a lower form of the cell, in which it needn't be a typical one", "charges": [{"charge": "+2", "start": {"vacant_O_site_in_the_perfect_film": {"its_metals_(and_how_many_O_each_has)": "Zn at 1.94 Å (4 O), Zn at 1.97 Å (4 O), Zn at 2.00 Å (4 O), In at 2.27 Å (6 O)", "Bader_charge_e": -1.29, "electron's_potential_energy_over_the_mean_at_O_eV": 0.05}}, "search": "12 relaxations at neighbouring places, 19 NEBs and 20 saddles", "hops": [{"hop": "the vacancy moves", "saddles_on_the_way": 2, "at_the_highest": "a rearrangement on the way", "film's_change": {"furthest_move": "O by 3.14 Å", "move_over_0.5_Å": "1 O and 2 Zn", "bonds_broken": "1 In–O and 3 Zn–O", "bonds_made": "1 In–O and 4 Zn–O"}, "saddle": {"its_unstable_mode_moves_most": "O", "moving_O's_metals": "Zn at 1.91 Å (4 O), Zn at 1.95 Å (4 O), In at 2.41 Å (6 O)", "atoms_within_3.5_Å_of_the_moving_O_xyz": "O 0.00 0.00 0.00; Zn -1.20 0.35 1.44; Zn 0.23 -1.59 -1.10; In 1.54 -1.12 1.48; In -1.29 2.34 -0.74; O -0.41 -1.15 2.49; O 1.09 -0.43 -2.52; Zn 1.75 1.22 -1.85; O 0.99 2.58 -0.79; O -0.71 2.46 1.37; O 0.91 -2.87 0.29; O 2.14 0.66 2.29; Zn -2.47 -1.52 -1.44; In 1.46 2.51 1.50; O -1.26 -2.93 -1.27", "imaginary_wavenumber_cm⁻¹": 90}, "end": {"metals_about_the_emptied_site": "InZn3"}, "end_over_the_start_eV": {"r²SCAN": -0.61, "HSE06": -0.68, "DD-PBE0": -0.68, "HISS": -0.74, "HSE06, relaxed": -0.68}, "barrier_eV": {"r²SCAN": 0.39, "HSE06": 0.41, "DD-PBE0": 0.41, "HISS": 0.46, "HSE06, relaxed": 0.4}, "barrier's_range_across_methods": {"eV": 0.07, "percent_of_their_mean": 16}, "zero-point_change_eV": -0.01, "other_saddles_that_slow_it": [{"over_r²SCAN's_highest_eV": {"r²SCAN": -0.06, "HSE06": -0.08, "DD-PBE0": -0.08, "HISS": -0.12}, "imaginary_wavenumber_cm⁻¹": 32, "zero-point_change_eV": 0.0, "prefactor_THz": {"100 °C": 4.4, "250 °C": 4.7, "400 °C": 4.8}}], "rates": {"100 °C": {"prefactor_THz": 17.0, "log10_of_the_rate_per_second": {"r²SCAN": 7.8, "HSE06": 7.6, "DD-PBE0": 7.6, "HISS": 7.0, "HSE06, relaxed": 7.7}, "range_in_decades": 0.8}, "250 °C": {"prefactor_THz": 18.0, "log10_of_the_rate_per_second": {"r²SCAN": 9.2, "HSE06": 9.1, "DD-PBE0": 9.1, "HISS": 8.7, "HSE06, relaxed": 9.1}, "range_in_decades": 0.5}, "400 °C": {"prefactor_THz": 18.0, "log10_of_the_rate_per_second": {"r²SCAN": 10.0, "HSE06": 9.9, "DD-PBE0": 9.9, "HISS": 9.7, "HSE06, relaxed": 9.9}, "range_in_decades": 0.3}}, "notes": ["Its rates count the other saddle given too, while the barrier and the prefactor beside them are those of r²SCAN's highest alone. A height over it is from single points at both saddles, as the search left them, with spin tested only at a narrow gap. Relaxed HSE06 takes HSE06's."]}, {"hop": "the vacancy moves", "saddles_on_the_way": 1, "film's_change": {"furthest_move": "O by 2.73 Å", "move_over_0.5_Å": "3 O and 2 Zn", "bonds_broken": "1 In–O and 4 Zn–O", "bonds_made": "1 In–O and 3 Zn–O"}, "saddle": {"its_unstable_mode_moves_most": "O", "moving_O's_metals": "Zn at 1.82 Å (3 O), Zn at 1.96 Å (4 O), In at 2.59 Å (6 O)", "atoms_within_3.5_Å_of_the_moving_O_xyz": "O 0.00 0.00 0.00; Zn -1.35 0.68 -1.02; Zn 1.76 0.46 -0.72; O 2.16 -1.23 0.32; Zn 0.75 -2.40 -0.34; In 0.85 -1.07 2.20; O 1.02 1.02 2.44; Zn -0.12 2.31 1.72; O -0.69 0.50 -2.89; O -0.03 -2.89 1.39; O -2.50 -0.35 2.02; Zn -1.91 -2.20 1.51; O -3.10 1.22 -0.79", "imaginary_wavenumber_cm⁻¹": 158}, "end": {"metals_about_the_emptied_site": "Zn4"}, "end_over_the_start_eV": {"r²SCAN": -1.26, "HSE06": -1.4, "DD-PBE0": -1.4, "HISS": -1.56, "HSE06, relaxed": -1.4}, "barrier_eV": {"r²SCAN": 0.5, "HSE06": 0.56, "DD-PBE0": 0.56, "HISS": 0.69, "HSE06, relaxed": 0.55}, "barrier's_range_across_methods": {"eV": 0.19, "percent_of_their_mean": 33}, "zero-point_change_eV": -0.03, "rates": {"100 °C": {"prefactor_THz": 37.0, "log10_of_the_rate_per_second": {"r²SCAN": 6.9, "HSE06": 6.1, "DD-PBE0": 6.0, "HISS": 4.3, "HSE06, relaxed": 6.1}, "range_in_decades": 2.6}, "250 °C": {"prefactor_THz": 34.0, "log10_of_the_rate_per_second": {"r²SCAN": 8.7, "HSE06": 8.2, "DD-PBE0": 8.1, "HISS": 6.9, "HSE06, relaxed": 8.2}, "range_in_decades": 1.8}, "400 °C": {"prefactor_THz": 33.0, "log10_of_the_rate_per_second": {"r²SCAN": 9.8, "HSE06": 9.4, "DD-PBE0": 9.3, "HISS": 8.4, "HSE06, relaxed": 9.4}, "range_in_decades": 1.4}}}, {"hop": "the vacancy moves", "saddles_on_the_way": 2, "film's_change": {"furthest_move": "O by 1.92 Å", "move_over_0.5_Å": "3 O, 1 Zn and 1 In", "bonds_broken": "1 In–O and 4 Zn–O", "bonds_made": "6 Zn–O"}, "saddle": {"its_unstable_mode_moves_most": "O", "moving_O's_metals": "Zn at 1.91 Å (4 O), In at 2.05 Å (5 O), In at 2.05 Å (5 O)", "atoms_within_3.5_Å_of_the_moving_O_xyz": "O 0.00 0.00 0.00; Zn 0.87 -0.08 1.70; In 0.70 1.39 -1.32; In -1.66 -0.69 -0.99; O 0.22 1.63 2.27; Zn -1.48 1.95 1.52; O -2.33 -1.44 0.90; O -1.65 1.26 -2.03; O 2.38 0.11 -1.78; O -0.35 -0.86 -2.82; Zn 1.43 -1.53 -2.30; O 2.79 -0.60 1.52; Zn -0.98 -2.34 2.03; O 0.66 -1.66 2.80; O 0.85 3.21 -0.46", "imaginary_wavenumber_cm⁻¹": 69}, "end": {"metals_about_the_emptied_site": "In2Zn2"}, "end_over_the_start_eV": {"r²SCAN": 0.03, "HSE06": 0.06, "DD-PBE0": 0.07, "HISS": 0.2, "HSE06, relaxed": 0.04}, "barrier_eV": {"r²SCAN": 0.51, "HSE06": 0.51, "DD-PBE0": 0.52, "HISS": 0.54, "HSE06, relaxed": 0.51}, "barrier's_range_across_methods": {"eV": 0.03, "percent_of_their_mean": 6}, "zero-point_change_eV": 0.0, "rates": {"100 °C": {"prefactor_THz": 38.0, "log10_of_the_rate_per_second": {"r²SCAN": 6.7, "HSE06": 6.6, "DD-PBE0": 6.6, "HISS": 6.3, "HSE06, relaxed": 6.7}, "range_in_decades": 0.5}, "250 °C": {"prefactor_THz": 42.0, "log10_of_the_rate_per_second": {"r²SCAN": 8.7, "HSE06": 8.7, "DD-PBE0": 8.7, "HISS": 8.4, "HSE06, relaxed": 8.7}, "range_in_decades": 0.3}, "400 °C": {"prefactor_THz": 44.0, "log10_of_the_rate_per_second": {"r²SCAN": 9.8, "HSE06": 9.8, "DD-PBE0": 9.8, "HISS": 9.6, "HSE06, relaxed": 9.9}, "range_in_decades": 0.3}}}]}, {"charge": "0", "start": {"vacant_O_site_in_the_perfect_film": {"its_metals_(and_how_many_O_each_has)": "Zn at 1.94 Å (4 O), Zn at 1.97 Å (4 O), Zn at 2.00 Å (4 O), In at 2.27 Å (6 O)", "Bader_charge_e": -1.29, "electron's_potential_energy_over_the_mean_at_O_eV": 0.05}, "trapped_electrons": {"of_the_highest_filled_level": "Zn with 3 O has 15% (and gains 0.43 e), Zn with 3 O has 13% (and gains 0.40 e), Zn with 3 O has 11% (and gains 0.32 e)", "closest_of_those_metals": "Zn–Zn at 2.57 Å, against 2.91 in the perfect film"}}, "search": "13 relaxations at neighbouring places, 19 NEBs and 17 saddles", "ionising": "It can give electrons to the conduction band. In r²SCAN the lowest such way found has its top 0.35 eV over the start. That is only an upper bound, and has no rate, since the band lies well over its true edge at this k-point.", "hops": "None with a converged saddle and its electrons trapped all the way was found within about 3.5 eV, which doesn't show that there is none."}], "note_on_the_runs": "A run of rough relaxations has up to four, with the time of all and the steps of the longest.", "run_times": ["rough r²SCAN relaxations of a search, in our DFT code, 18 runs (152 atoms): 39 to 429 s each on 8 vCPUs (AMD EPYC, Intel Xeon).", "rough r²SCAN bands, with their saddles and descents, in our DFT code, 144 runs (152 atoms): 80 to 1,827 s each on 8 vCPUs (AMD EPYC, Intel Xeon).", "rough r²SCAN relaxations of a search, in our DFT code, 7 runs (152 atoms): 46 to 447 s each on 4 vCPUs (AMD EPYC, Intel Xeon).", "r²SCAN saddle search and single point, in our DFT code, 4 runs (152 atoms): 152 to 253 s each on 8 vCPUs (AMD EPYC).", "single points in HSE06, DD-PBE0, HISS, with the search for lower states, in our DFT code, 6 runs (152 atoms): 36 to 51 s each on one H100.", "HSE06 saddle search and single point, in our DFT code, 3 runs (152 atoms): 23 to 27 s each on one H100.", "r²SCAN relaxation and single point, in our DFT code, 3 runs (152 atoms): 169 to 176 s each on 8 vCPUs (AMD EPYC).", "HSE06 relaxation and single point, in our DFT code, 3 runs (152 atoms): 19 to 23 s each on one H100.", "the whole cell's rough r²SCAN force constants, by finite differences, in our DFT code, 5 runs (152 atoms): 135 to 154 s each on one H100.", "single points in r²SCAN, HSE06, DD-PBE0, HISS, with the search for lower states, in our DFT code, 2 runs (152 atoms): 41 to 102 s each on one H100."]}